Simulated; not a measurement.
{"formula": "KHfS2F", "space_group": "P2_1/m", "property": "effective masses", "method": {"name": "r²SCAN without spin–orbit coupling or phonons, as the bare bands' conductivity masses, averaged over each edge's carriers at 300 K", "program": "The DFT code and BoltzTraP2 26.3.1", "known_error": "In our tests against HSE06 with spin–orbit coupling, r²SCAN's mean masses were 8% off for the electrons of 12 semiconductors and 13% off for the holes of nine, which were mostly too light."}, "notes": ["A carrier's mass is the harmonic mean over directions.", "The distance to the next band is the least at one k-point, among the states within 0.1 eV of the edge.", "Values are capped at 50 mₑ. A heavier mass is only rough, and the interpolation's noise can make it far too light.", "The remaining notes are on the crystal's structure and ground state.", "The gap in r²SCAN is typically 20 to 30% too narrow, by our tests."], "values": {"electron_mass_mₑ": 0.77, "electron_masses_by_direction_mₑ": {"along b": 0.28, "along c": 3.2, "normal to the bc plane": "over 50"}, "electron_density_of_states_mass_mₑ": 2.8, "effective_density_of_conduction_states_at_300_K_per_cm3": 1.2e+20, "conduction_bottom_at": "Γ", "distance_to_the_next_conduction_band_eV": 0.39, "hole_mass_mₑ": 0.59, "hole_masses_by_direction_mₑ": {"along b": 0.2, "along c": 7.2, "normal to the bc plane": "over 50"}, "hole_density_of_states_mass_mₑ": 2.8, "effective_density_of_valence_states_at_300_K_per_cm3": 1.2e+20, "valence_top_at": "Γ", "distance_to_the_next_valence_band_eV": 0.09}, "structure": {"cell": {"a": 7.565, "b": 3.702, "c": 8.61, "beta": 107.87}, "sites": [["K", "2e", 0.203, 0.25, 0.3039], ["Hf", "2e", 0.3259, 0.25, 0.8231], ["S", "2e", 0.657, 0.25, 0.3662], ["S", "2e", 0.6822, 0.25, 0.9657], ["F", "2e", 0.0506, 0.25, 0.7591]], "relaxed_in": "r²SCAN", "starting_structure": "a guess, made by putting other elements into another crystal's structure, and relaxing or resizing it with learned potentials"}, "ground_state": {"method": "r²SCAN", "program": "dft", "energy_above_hull_meV_per_atom": 0, "magnetic_order": "none"}, "notes_on_the_results": {"notes": ["Electrons, whose edge lies at Γ: 0.28 mₑ along b, 3.23 along c and 1100 normal to the bc plane, with a harmonic mean of 0.77. Their density-of-states mass, with all bands and valleys, is 2.85 mₑ. At the edge's own wavevector, the next band lies 0.41 eV higher. Among the states within 0.1 eV of the edge, that vertical distance falls to about 0.39 eV.", "Holes, whose edge lies at Γ: 0.20 mₑ along b, 7.20 along c and 200 normal to the bc plane, with a harmonic mean of 0.59. Their density-of-states mass, with all bands and valleys, is 2.78 mₑ. At the edge's own wavevector, the next band lies 0.20 eV lower. Among the states within 0.1 eV of the edge, that vertical distance falls to about 0.09 eV."]}, "run_times": {"this_property": ["r²SCAN single point with band energies, 3 runs (10 atoms, 36 k-points): from 9 s (bands at 1 k-point) to 21 s (bands at 81 k-points) on 4 vCPUs (Intel Xeon), summing to 51 s.", "r²SCAN single point with band energies, 4 runs (10 atoms, 36 k-points): from 9 s (bands at 238 k-points) to 27 s (bands at 320 k-points) on 16 vCPUs (Intel Xeon), summing to 58 s.", "BoltzTraP2, band interpolation and Boltzmann transport (10 atoms, 5 bands, 621 irreducible k-points): 24 s on 4 vCPUs (AMD EPYC).", "Together these used 20 vCPU-minutes."]}}